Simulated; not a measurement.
{"formula": "Fr2ZnF6", "space_group": "Fm-3m", "property": "Bader charges", "method": {"name": "r²SCAN, with Bader's analysis of the density", "program": "our DFT code", "known_error": "In our tests on over 100 crystals, our DFT code's and VASP's mean charges of an element differed by 0.01 e in the median, and by about 0.3 e at most, in perchlorates, where our DFT code's match a calculation with all the electrons."}, "notes": ["A Bader charge is not an oxidation state: in a salt it's usually smaller, and in an alloy it also counts how the atoms share the space.", "Our own script averages the atoms' charges, and gives any maximum of the density on a bond between two like atoms of a non-metal or metalloid to those atoms.", "The values leave out spin–orbit coupling.", "The remaining notes are on the crystal's structure and ground state.", "Nearly all the compounds of Fr from which the hull is built are copies of like elements' compounds, so a missing competing phase is likelier than usual.", "With spin–orbit coupling a gap in r²SCAN is usually too narrow, so it needn't be nearer the real one than the gap without.", "r²SCAN can choose the wrong magnetic order, or give one to a crystal that really has none."], "caution": "The crystal's structure or ground state is in some doubt; see the notes after the results.", "values": {"mean_charges_e": {"Fr": 0.96, "Zn": 1.81, "F": -0.62}, "mean_basin_volumes_Å3": {"Fr": 39.3, "Zn": 6.7, "F": 16.0}}, "structure": {"cell": {"a": 9.167}, "sites": [["Fr", "8c", 0.25, 0.25, 0.25], ["Zn", "4a", 0, 0, 0], ["F", "24e", 0.2047, 0, 0]], "relaxed_in": "r²SCAN", "starting_structure": "a guess, made by putting other elements into another crystal's structure, with its cell estimated from like compounds, by learned potentials and a fit to DFT's volumes"}, "ground_state": {"method": "r²SCAN", "program": "our DFT code", "energy_above_hull_meV_per_atom": 0, "magnetic_order": "antiferromagnetic", "kind_of_order_is_decided_in_this_method": false}, "notes_on_the_results": {"notes": ["The basins leave out 6% of the cell, where the density is under 0.001 electrons per bohr³.", "The remaining notes are on the crystal's structure and ground state.", "The magnetic order is undecided, since the lowest states are too close to rank with confidence.", "The gap depends on the order: in r²SCAN and on the same k-points, another state, with a net moment of 2.0 μB per formula unit, has a gap that is 0.09 eV narrower.", "At its size, the gap in r²SCAN is typically 20 to 40% too narrow, by our tests, and can be under half the real one."]}, "run_times": {"this_property": ["Our DFT code, r²SCAN single point with Bader charges (18 atoms, 108 k-points, spin-polarised): 30 s on 16 vCPUs (Intel Xeon)."]}}